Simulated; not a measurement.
{"series": "Wet etching by HF with H₃O⁺, with 3 further water molecules: SiF₂ in a ring of O and SiH₂", "what_changes": "the ring's size", "about": "These values are gathered from the members' own records, and the series may have further members that aren't given here. A pair of members is compared in the methods that have both. The methods disagree on it if two put it in opposite orders, each by more than any stated margin, and it's otherwise too close to tell if one is within that margin. Signs are counted likewise. A percentage is null where the mean size is within the margin. Agreement between methods doesn't show that they're right.", "quantities": [{"quantity": "the free-energy barrier at 25 °C, in kJ/mol, as the largest rise from the separate reactants, their complex or an intermediate", "methods_and_checks": ["Each cluster is a free molecule, whose name gives the bond that breaks after a dash, or as atoms 1 and 2 of its SMILES, and one step's rate isn't a film's etch rate. The functionals' values are def2-TZVPD single points by PySCF 2.15.1, in SMD water unless another continuum is named, on B3LYP-D4's structures, which a learned potential proposed, and with B3LYP-D4's vibrations. Any CCSD(T) is Psi4 1.11's DLPNO, with MP2's correction to the basis limit and ωB97M-V's solvation. The separate reactants are the cluster alone, and the etchant with its waters, each at 1 mol/L but for water, which is pure. Every method's barrier is along the path whose top is the lowest found by ωB97M-V, though it may start from a minimum beside that path, and every method's highest free energy is on that same path, which needn't be the lowest by the other methods. These calculations missed their check against measurements. ωB97M-V's barriers are 13 kJ/mol (17%) off on average for molecules in water, and order 49 of 53 clearly different pairs rightly, but its differences are about as far off as the measured ones are large. Against films' etch rates it's 27 kJ/mol (30%) off for Si, Ge and their compounds, and 44 (54%) too low for metals' oxides. It orders only 24 of 35 clear pairs of films rightly, and wrongly makes nitride faster than silica in dilute HF, and Ge slower than Si in H₂O₂.", "The etchant's parts start together, and the cost of bringing them together from a dilute bath is left out."], "members": [{"member": "SiF₂–O in the ring SiF₂O(SiH₂O)", "note": "Associative. Its zero leaves out the coming together of HF and H₃O⁺ from a dilute bath, whose free energy is +21 kJ/mol by ωB97M-V at 1 mol/L, from three waters round each. Its record lists a doubt.", "ωB97M-V": 33.2, "r²SCAN-D4": 32.2, "LC-ωPBE-D3(BJ)": 37.6, "CCSD(T)": 38.8, "ωB97M-V in C-PCM": 38.8}, {"member": "SiF₂–O in the ring SiF₂O(SiH₂O)₂", "note": "Associative. Its zero leaves out the coming together of HF and H₃O⁺ from a dilute bath, whose free energy is +21 kJ/mol by ωB97M-V at 1 mol/L, from three waters round each.", "ωB97M-V": 58.4, "PBE0-D3(BJ)": 67.3, "r²SCAN-D4": 60.5, "LC-ωPBE-D3(BJ)": 65.7, "ωB97M-V in C-PCM": 84.2}, {"member": "SiF₂–O in the ring SiF₂O(SiH₂O)₃", "note": "Associative. Its zero leaves out the coming together of HF and H₃O⁺ from a dilute bath, whose free energy is +21 kJ/mol by ωB97M-V at 1 mol/L, from three waters round each.", "ωB97M-V": 53.0, "PBE0-D3(BJ)": 60.1, "r²SCAN-D4": 52.3, "LC-ωPBE-D3(BJ)": 57.9, "ωB97M-V in C-PCM": 74.4}, {"member": "SiF₂–O in the ring SiF₂O(SiH₂O)₄", "note": "Associative. Its zero leaves out the coming together of HF and H₃O⁺ from a dilute bath, whose free energy is +21 kJ/mol by ωB97M-V at 1 mol/L, from three waters round each.", "ωB97M-V": 53.5, "PBE0-D3(BJ)": 55.4, "r²SCAN-D4": 51.0, "LC-ωPBE-D3(BJ)": 57.0, "ωB97M-V in C-PCM": 66.6}]}, {"quantity": "the path's highest free energy above the separate reactants at 25 °C, in kJ/mol", "methods_and_checks": ["Each cluster is a free molecule, whose name gives the bond that breaks after a dash, or as atoms 1 and 2 of its SMILES, and one step's rate isn't a film's etch rate. The functionals' values are def2-TZVPD single points by PySCF 2.15.1, in SMD water unless another continuum is named, on B3LYP-D4's structures, which a learned potential proposed, and with B3LYP-D4's vibrations. Any CCSD(T) is Psi4 1.11's DLPNO, with MP2's correction to the basis limit and ωB97M-V's solvation. The separate reactants are the cluster alone, and the etchant with its waters, each at 1 mol/L but for water, which is pure. Every method's barrier is along the path whose top is the lowest found by ωB97M-V, though it may start from a minimum beside that path, and every method's highest free energy is on that same path, which needn't be the lowest by the other methods. These calculations missed their check against measurements. ωB97M-V's barriers are 13 kJ/mol (17%) off on average for molecules in water, and order 49 of 53 clearly different pairs rightly, but its differences are about as far off as the measured ones are large. Against films' etch rates it's 27 kJ/mol (30%) off for Si, Ge and their compounds, and 44 (54%) too low for metals' oxides. It orders only 24 of 35 clear pairs of films rightly, and wrongly makes nitride faster than silica in dilute HF, and Ge slower than Si in H₂O₂.", "The etchant's parts start together, and the cost of bringing them together from a dilute bath is left out."], "members": [{"member": "SiF₂–O in the ring SiF₂O(SiH₂O)", "ωB97M-V": 33.2, "r²SCAN-D4": 32.2, "LC-ωPBE-D3(BJ)": 37.6, "CCSD(T)": 38.8, "ωB97M-V in C-PCM": 38.8}, {"member": "SiF₂–O in the ring SiF₂O(SiH₂O)₂", "ωB97M-V": 58.4, "PBE0-D3(BJ)": 67.3, "r²SCAN-D4": 60.5, "LC-ωPBE-D3(BJ)": 65.7, "ωB97M-V in C-PCM": 84.2}, {"member": "SiF₂–O in the ring SiF₂O(SiH₂O)₃", "ωB97M-V": 53.0, "PBE0-D3(BJ)": 60.1, "r²SCAN-D4": 52.3, "LC-ωPBE-D3(BJ)": 57.9, "ωB97M-V in C-PCM": 74.4}, {"member": "SiF₂–O in the ring SiF₂O(SiH₂O)₄", "ωB97M-V": 53.5, "PBE0-D3(BJ)": 55.4, "r²SCAN-D4": 51.0, "LC-ωPBE-D3(BJ)": 57.0, "ωB97M-V in C-PCM": 66.6}]}]}